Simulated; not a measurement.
{"title": "Ordered monolayers of R–PO(OH)₂ (R = 1H,1H,2H,2H-perfluorodecyl) on bare Pd(111)", "method": "Plane-wave PAW DFT in VASP 6.6.1, at 0 K with no vibrations. rev-vdW-DF2 relaxed the structures, and r²SCAN+rVV10, optB88-vdW and BEEF-vdW are single points on those. The three vdW-DFs use VASP's recommended PAW datasets at 500 eV, and r²SCAN+rVV10 harder ones at 600 eV. The single points have real-space projectors, a dipole correction and on a metal a finer mesh of k-points than the relaxations. Smearing is Gaussian, of 0.15 eV on a metal and otherwise 0.03, and energies are extrapolated to none. At each density, rigid molecules with extended chains were packed from random starts, the learned potential PET-MAD-S with D3 relaxed and varied the best of those, and DFT relaxed the lowest few. The free molecule is the lowest of up to four conformers, with its chain extended. A second search on the potential began from the lowest arrangements of the heads and their protons that it had found with ethyl tails.", "known_errors": "This kind of calculation missed our marks against measured monolayers, each of which was compared at its measured density, or else at the one with the lowest energy per molecule. For 33 layers the change of work function was off by 0.5 to 0.6 eV (69 to 87%, by the functional), mostly too negative, which is about as poor as guessing one value. Only 8 of those were measured from a clean face, and there rev-vdW-DF2 was off by 0.4 eV (56%). The tilts of 22 were off by 23° (109%), mostly too large. The thicknesses of 13 were off by 18%, and the densities of 18 by 19%, both mostly too small. The energies are unchecked. A second, harder search of 55 random layers found a packing over 0.1 eV lower for 3 of them, by up to 0.3 eV (16%). It moved their changes of work function, which depend strongly on the packing, by about 0.14 eV (12%) on average, and by up to 1.6 eV. Finer k-points moved 16 layers' energies by at most 0.02 eV (0.3% on average). The layer is a perfect crystal with at most three molecules in its cell, on a flat face. So small a cell can space the heads unevenly, which overstates a layer's crowding. A real layer has disordered chains, domains and pinholes, and may rebuild the face, as thiolates do on Cu, Ag and Au by binding adatoms. The search started from the stated form of the head, with acidic protons free to move, so another form may be lower. No barrier to forming the layer, or to its falling apart, was calculated. The energies leave out the entropy that a gas loses on binding, and any solvent, so they don't by themselves say which density forms. ", "face": {"name": "bare Pd(111)", "made": "The slab was cut from the bulk crystal, with 4 atomic layers. The lowest 2 are held at the bulk's places. It keeps the lattice constants of r²SCAN+rVV10, and was relaxed again in each layer's own cell.", "caveat": "r²SCAN+rVV10 makes this slab magnetic, which is probably an artefact of the functional, and an adsorbate that quenches its moments pays for that. The values here are with no spin."}, "molecule": {"formula": "C₁₀H₆F₁₇O₃P", "smiles": "OP(=O)(O)CCC(F)(F)C(F)(F)C(F)(F)C(F)(F)C(F)(F)C(F)(F)C(F)(F)C(F)(F)F", "R": "1H,1H,2H,2H-perfluorodecyl"}, "equation": "R–PO(OH)₂ → RPO₃H* + ½ H₂", "notation": "* marks what is on the face, and a negative energy is downhill from the clean face and the gas. A tilt is from the face's normal, and the thickness runs from the clean face's highest atom to each molecule's highest, both other than H, and is averaged over the cell's molecules. The change of work function is that of the vacuum level over the face, against that under the slab.", "layers": [{"molecules_per_nm²": 3.81, "area_per_molecule_Å²": 26.2, "molecules_in_the_cell": 1, "k_points": "8×9", "energy_of_the_equation_per_molecule_eV": {"rev-vdW-DF2": -1.54, "r²SCAN+rVV10": -2.05, "optB88-vdW": -2.22, "BEEF-vdW": -1.15}, "energy_per_area_in_rev-vdW-DF2_eV_per_nm²": -5.9, "change_of_work_function_eV": {"rev-vdW-DF2": 0.72, "r²SCAN+rVV10": 0.85, "optB88-vdW": 0.77, "BEEF-vdW": 0.97}, "work_function_of_the_clean_slab_eV": {"rev-vdW-DF2": 5.6, "r²SCAN+rVV10": 5.33, "optB88-vdW": 5.58, "BEEF-vdW": 5.46}, "tilt_of_each_tail_degrees": [29], "thickness_Å": 15.4, "gauche_bonds_within_the_cell's_tails": 0, "each_molecule's_bonds_to_the_face_Å": ["O–Pd 2.11, O–Pd 2.16"], "packings_relaxed_with_the_potential": 239, "DFT's_other_packings_above_it_eV_per_molecule": [0.05, 0.06]}, {"molecules_per_nm²": 3.05, "area_per_molecule_Å²": 32.8, "molecules_in_the_cell": 1, "k_points": "6×9", "energy_of_the_equation_per_molecule_eV": {"rev-vdW-DF2": -1.6, "r²SCAN+rVV10": -2.1, "optB88-vdW": -2.23, "BEEF-vdW": -1.24}, "energy_per_area_in_rev-vdW-DF2_eV_per_nm²": -4.9, "change_of_work_function_eV": {"rev-vdW-DF2": 0.44, "r²SCAN+rVV10": 0.57, "optB88-vdW": 0.49, "BEEF-vdW": 0.67}, "work_function_of_the_clean_slab_eV": {"rev-vdW-DF2": 5.57, "r²SCAN+rVV10": 5.34, "optB88-vdW": 5.59, "BEEF-vdW": 5.48}, "tilt_of_each_tail_degrees": [46], "thickness_Å": 13.4, "gauche_bonds_within_the_cell's_tails": 0, "each_molecule's_bonds_to_the_face_Å": ["O–Pd 2.13, O–Pd 2.17"], "packings_relaxed_with_the_potential": 239, "DFT's_other_packings_above_it_eV_per_molecule": [0.0, 0.12]}, {"molecules_per_nm²": 2.54, "area_per_molecule_Å²": 39.3, "molecules_in_the_cell": 1, "k_points": "5×9", "energy_of_the_equation_per_molecule_eV": {"rev-vdW-DF2": -1.5, "r²SCAN+rVV10": -1.98, "optB88-vdW": -2.08, "BEEF-vdW": -1.16}, "energy_per_area_in_rev-vdW-DF2_eV_per_nm²": -3.8, "change_of_work_function_eV": {"rev-vdW-DF2": 0.44, "r²SCAN+rVV10": 0.54, "optB88-vdW": 0.46, "BEEF-vdW": 0.63}, "work_function_of_the_clean_slab_eV": {"rev-vdW-DF2": 5.58, "r²SCAN+rVV10": 5.35, "optB88-vdW": 5.6, "BEEF-vdW": 5.48}, "tilt_of_each_tail_degrees": [54], "thickness_Å": 12.0, "gauche_bonds_within_the_cell's_tails": 0, "each_molecule's_bonds_to_the_face_Å": ["O–Pd 2.11, O–Pd 2.16"], "packings_relaxed_with_the_potential": 240, "DFT's_other_packings_above_it_eV_per_molecule": [0.11, 0.18], "doubts": ["Some of these results are doubtful; see the notes after them."], "notes_on_the_results": {"doubts": ["A run with spin in rev-vdW-DF2, on the relaxations' k-points, kept 0.9 μB a cell, which the values leave out."]}}], "between_the_densities": {"molecules_per_nm²_with_the_lowest_energy_per_molecule": {"rev-vdW-DF2": 3.05, "r²SCAN+rVV10": 3.05, "optB88-vdW": 3.05, "BEEF-vdW": 3.05}, "one_density_is_within_0.05_eV_of_the_lowest_in_every_method": true, "energy_of_each_added_molecule_eV": {"from 2.54 to 3.05 per nm²": {"rev-vdW-DF2": -2.1, "r²SCAN+rVV10": -2.7, "optB88-vdW": -3.0, "BEEF-vdW": -1.7}, "from 3.05 to 3.81 per nm²": {"rev-vdW-DF2": -1.3, "r²SCAN+rVV10": -1.9, "optB88-vdW": -2.2, "BEEF-vdW": -0.8}}, "note": "An added molecule's energy is a small difference between two layers, which magnifies their errors several times."}, "structure_of_one_layer": {"molecules_per_nm²": 3.05, "cell_Å": [[-6.877, 2.382, 0.0], [-0.0, -4.765, 0.0], [0.0, 0.0, 42.0]], "atoms_Å": ["Pd -1.38 -0.79 1.00 held", "Pd 0.00 -1.59 3.25 held", "Pd -5.50 0.00 5.54", "Pd -4.09 -0.83 7.75", "Pd -2.75 -3.18 1.00 held", "Pd -1.38 -3.97 3.25 held", "Pd -6.87 2.38 5.51", "Pd -5.46 1.55 7.80", "Pd -5.50 1.59 1.00 held", "Pd -4.13 0.79 3.25 held", "Pd -2.74 -0.02 5.48", "Pd -1.38 -0.81 7.76", "Pd 0.00 -3.18 1.00 held", "Pd -5.50 -1.59 3.25 held", "Pd -4.12 -2.40 5.49", "Pd -2.73 -3.20 7.74", "Pd -4.13 -0.79 1.00 held", "Pd -2.75 -1.59 3.25 held", "Pd -1.36 -2.39 5.50", "Pd -6.88 -0.80 7.80", "O 1.57 -0.53 9.90", "P 0.35 0.13 10.57", "O -0.89 -0.87 10.58", "O -0.13 1.46 9.96", "C 0.81 0.46 12.28", "C 2.22 1.09 12.38", "C 2.50 1.44 13.83", "F 2.21 0.36 14.64", "F 1.66 2.47 14.22", "C 3.97 1.88 14.13", "F 4.82 0.94 13.62", "F 4.20 3.06 13.46", "C 4.29 2.07 15.66", "F 4.07 0.88 16.29", "F 3.43 3.00 16.16", "C 5.76 2.53 16.00", "F 6.63 1.60 15.50", "F 5.99 3.72 15.38", "C 6.04 2.67 17.54", "F 5.21 3.63 18.06", "F 5.75 1.48 18.13", "C 7.51 3.04 17.92", "F 7.90 4.13 17.19", "F 8.33 1.99 17.60", "C 7.72 3.38 19.44", "F 7.22 4.62 19.68", "F 7.05 2.48 20.22", "C 9.21 3.39 19.89", "F 9.73 2.14 19.92", "F 9.95 4.15 19.05", "F 9.29 3.91 21.14", "H -0.62 2.92 10.45", "H 0.77 -0.49 12.84", "H 0.04 1.13 12.72", "H 2.30 2.00 11.77", "H 2.98 0.38 12.02"]}, "run_times": ["rev-vdW-DF2 relaxation of a molecule in VASP, with the learned potential PET-MAD-S choosing the steps, 3 runs (37 atoms): 749 to 2,086 s each on 32 vCPUs (AMD EPYC).", "single points of a molecule in VASP, in rev-vdW-DF2, optB88-vdW, BEEF-vdW (37 atoms): 1,159 s on 32 vCPUs (AMD EPYC).", "single points of a molecule in VASP, in r²SCAN+rVV10 (37 atoms): 684 s on 32 vCPUs (AMD EPYC).", "rev-vdW-DF2 relaxation of a molecule in VASP, with the learned potential PET-MAD-S choosing the steps (2 atoms): 160 s on 8 vCPUs (AMD EPYC).", "single points of a molecule in VASP, in rev-vdW-DF2, optB88-vdW, BEEF-vdW (2 atoms): 206 s on 8 vCPUs (AMD EPYC).", "single points of a molecule in VASP, in r²SCAN+rVV10 (2 atoms): 183 s on 8 vCPUs (AMD EPYC).", "search over packings with the learned potential PET-MAD-S and D3, 18 runs (28 to 60 atoms): 130 to 548 s each on 16 vCPUs (AMD EPYC, Intel Xeon).", "rev-vdW-DF2 relaxation in VASP, with the learned potential PET-MAD-S choosing the steps, 10 runs (52 to 60 atoms): 729 to 2,536 s each on 32 vCPUs (AMD EPYC, Intel Xeon).", "rev-vdW-DF2 relaxation in VASP, with the learned potential PET-MAD-S choosing the steps, 7 runs (16 to 24 atoms): 315 to 1,673 s each on 16 vCPUs (AMD EPYC, Intel Xeon).", "single points in VASP, in rev-vdW-DF2, optB88-vdW, BEEF-vdW, 4 runs (52 to 60 atoms): 2,148 to 3,683 s each on 32 vCPUs (AMD EPYC, Intel Xeon).", "single points in VASP, in r²SCAN+rVV10, 6 runs (16 to 60 atoms): 3,205 to 7,797 s each on 32 vCPUs (AMD EPYC, Intel Xeon).", "single points in VASP, in rev-vdW-DF2, with spin, 3 runs (52 to 60 atoms): 1,239 to 2,925 s each on 32 vCPUs (AMD EPYC).", "single points in VASP, in rev-vdW-DF2, optB88-vdW, BEEF-vdW, 4 runs (16 to 24 atoms): 1,532 to 3,965 s each on 16 vCPUs (AMD EPYC, Intel Xeon)."]}